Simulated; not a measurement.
{"formula": "Fr2TlF5", "space_group": "P4/mmm", "property": "electric field gradients and quadrupole couplings", "method": {"name": "r²SCAN", "program": "dft", "known_error": "In our tests on 74 crystals, 83 quadrupole couplings of various elements lay typically 10% from the measured ones, and within 25% four times in five, though small ones can be far off."}, "notes": ["The gradients are for atoms at rest. Vzz is the tensor's principal value of largest size. A site's number counts its element's sites in the structure's order.", "Spin–orbit coupling is left out, which can move the gradients at and beside Tl. In our tests it moved some heavy elements' by next to nothing, and Bi's in Bi₂Se₃ by over half.", "We haven't compared a gradient at Fr and Tl with measurement, so the known error doesn't cover it.", "The remaining notes are on the crystal's structure and ground state.", "Nearly all the compounds of Fr from which the hull is built are copies of like elements' compounds, so a missing competing phase is likelier than usual.", "The gap of a halide in r²SCAN is typically 25 to 35% too narrow, by our tests."], "values": {"sites": {"Fr": {"Vzz_1e21_V_per_m2": 12.8, "asymmetry": 0.49}, "Tl": {"Vzz_1e21_V_per_m2": 22.7, "asymmetry": 0.0}, "F1": {"Vzz_1e21_V_per_m2": 11.2, "asymmetry": 0.0, "Vzz_axis": "along c (towards a neighbouring Tl)"}, "F2": {"Vzz_1e21_V_per_m2": 10.6, "asymmetry": 0.05, "Vzz_axis": "at right angles to c (towards a neighbouring Tl)"}}}, "structure": {"cell": {"a": 6.774, "c": 4.464}, "sites": [["Fr", "2e", 0, 0.5, 0.5], ["Tl", "1a", 0, 0, 0], ["F", "1b", 0, 0, 0.5], ["F", "4j", 0.223, 0.223, 0]], "relaxed_in": "r²SCAN", "starting_structure": "a guess, made by putting other elements into another crystal's structure, with its cell estimated from like compounds, by learned potentials and a fit to DFT's volumes"}, "ground_state": {"method": "r²SCAN", "program": "dft", "energy_above_hull_meV_per_atom": 0, "magnetic_order": "none"}, "notes_on_the_results": {"notes": ["By Löwdin's projections, F1's p orbital along the axis of Vzz holds 1.76 electrons, and the two across it 1.95 each on average; F2's p orbital along the axis of Vzz holds 1.78 electrons, and the two across it 1.95 each on average. These counts move charge from anions to cations, so they compare only between sites with like neighbours, and to about 0.03 electron. In our tests an imbalance of under 0.2 electron followed the gradient poorly."]}, "run_times": {"this_property": ["r²SCAN single point with electric field gradients (8 atoms, 180 k-points): 24 s on 4 vCPUs (Intel Xeon).", "r²SCAN single point (8 atoms, 180 k-points): 22 s on 4 vCPUs (Intel Xeon).", "Together these used 3.1 vCPU-minutes."]}}